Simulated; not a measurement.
{"property": "local vibrational modes of a defect", "host": "Hf₀.₅Zr₀.₅O₂ in hafnia's polar orthorhombic form, with Hf and Zr in alternate (001) planes", "formula": "HfZrO4", "defect": "a vacancy of Zr paired with an interstitial H", "symbol": "v_Zr–H_i", "charge": "-1", "space_group_of_the_host": "Pc", "series": ["Local modes of an interstitial H paired with another defect, in Hf₀.₅Zr₀.₅O₂ in hafnia's polar orthorhombic form, with Hf and Zr in alternate (001) planes", "Local modes of v_Zr–H_i in Hf₀.₅Zr₀.₅O₂ in hafnia's polar orthorhombic form, with Hf and Zr in alternate (001) planes, by charge", "Local modes of v_Zr–H_i(-1) across hosts"], "method": "Every value is calculated by DFT, and not measured, in the plane-wave PAW program VASP 6.6.1, and is in the meta-GGA r²SCAN unless it's under another method's name. The cell has 96 sites, on the lattice of r²SCAN in our DFT code, with one mean-value k-point, a cutoff of 500 eV and the PAW files H_GW, Hf_sv_GW, O_GW_new and Zr_sv_GW. Its charge has a uniform background, and its forces no correction for that. Each run began with a rough one in PBEsol, from neutral atoms, whose mismatch in charge can set off a BRMIX warning there. The form and spin that it starts from were the lowest at this charge in HSE06, in a search of many sites, shapes and spins in our DFT code, on an earlier build, in which this charge is stable for some Fermi levels. That leaves out states whose carrier spreads into the host's bands. Such a search misses a lower form in about 4% of cases. r²SCAN relaxed that start, and moved each light atom (H#2 and O#1) by ±0.02 Å along three axes. The other force constants began as the perfect supercell's in r²SCAN, with guessed springs for new bonds. Those that a local mode needs were then calculated, by further moves along it, until at least 95% of it lay along calculated moves. That analysis is by our own code. To compare methods, the screened hybrid HSE06 and the GGAs PBEsol and RPBE were each set to relax the defect in that cell, and to move it there along the highest of those modes, up to three (only the highest of a degenerate set), allowing for a small change in their shape. All keep that one lattice. Each method's own would change its values. A stretch's anharmonic levels solve Schrödinger's equation on r²SCAN's curve along that mode alone. That leaves out its coupling to bends, rotation and the neighbours' own motion, which matters most for H between two atoms or in a strong hydrogen bond. There is no dispersion term, spin–orbit coupling, temperature or zero-point expansion of the lattice.", "lab_check": "For modes of H, r²SCAN passed a check against 43 measured lines, mostly stretches, in Si, Ge, III–V and II–VI compounds and oxides. Taking the anharmonic fundamental where one is given, it was 3.3% off on average and 12% at worst, and its changes between defects in one host were 15% off, with the right sign in all 61 that were over 3%. Ten of those stretches have only a harmonic value, which was 5% too high on average. With the same anharmonic shifts, HSE06 was about 4% off (mostly too high), PBEsol 6% (mostly too low) and RPBE 3%. For modes of heavier atoms, r²SCAN passed a check against 45 measured lines in semiconductors, with none in an oxide. It found no mode for one. Its harmonic values of the rest were 2.0% off on average and 9% at worst, and its changes between defects in one host were 8% off, with the right sign in 269 of the 270 that were over 3%. HSE06 was about 2% off, and PBEsol and RPBE 3 to 4% too low. Over both H and heavier atoms, 45 isotope shifts were 4.6% off. Most of the measured lines were read in abstracts, reviews and tables, and no mode in a gap of the host's bands was among them.", "known_error": "In 95 defects in oxides, nitrides and other crystals with wide gaps, a cell of about twice this size changed local modes by 0.5% on average and 2.6% at most, but for one that relaxed otherwise. A 2×2×2 k-mesh changed those of about 120 defects by 0.2% on average and 3% at most. Harder PAW files at 950 eV changed 115 defects' modes by 0.5% on average and 7% at most. Moving every atom changed three defects' by at most 0.2%. A mode near a band's edge can count as local in one cell and not in another, and one can be missed if it's weakly localised, above all in a gap, or if it lies mostly on a displaced neighbour. Under 1,000 cm⁻¹ HSE06's values, which come from its forces, are now and then rough. ", "definitions": "A local mode here lies outside the perfect crystal's phonon bands (over 1% above their top, or in a gap and 2.5% clear of them), and has at least 30% of its kinetic energy on the light atoms and their neighbours. The defect's other atoms may have modes of their own, which are given apart, and only where they were calculated and lie over 2% above the bands. The point group is that of the atoms within about 3 Å of the defect, to 0.05 Å. Modes that it makes degenerate are given as one, at their mean, since the cell's shape and its k-points can split them, and can lower the point group too. Wavenumbers are harmonic unless they're called anharmonic, and are for each element's commonest isotope. Whether a mode shows in infrared absorption or Raman scattering isn't calculated. A light atom's force constants and own wavenumbers are with every other atom held, along its three principal axes, and aren't lines of a spectrum. Its quartiles are those of the wavenumbers among which its kinetic energy along that axis is shared once all atoms move. Inside the host's bands these are rough, since they rest mostly on the perfect crystal's force constants, and are no sharp lines. A small v is a vacancy.", "notes": ["In the search this charge was stable over less than 0.15 eV of Fermi levels in HSE06 and not stable in r²SCAN, so it may not occur in equilibrium."], "structure_in_r²SCAN": {"shape": "One H lies between the sites, with 1 O at 0.98 Å. A 7-fold site of Zr is empty, 1.42 Å from the H. Of the host's other atoms, these have drawn together: O–O from 2.73 to 1.48 Å. Of the host's other atoms, these have drawn apart: Zr–O from 2.16 to 3.21 Å.", "point_group": "C1", "atoms_Å": {"O#1": "0.000 0.000 0.000", "H#2": "1.514 0.716 2.247", "O#3": "0.993 0.234 2.918", "O#4": "1.465 -0.230 0.062", "Zr#5": "-1.116 -1.567 0.930", "Hf#6": "-0.724 1.285 -1.661", "Hf#7": "1.704 -1.474 -1.663", "O#8": "2.978 2.192 2.244"}, "largest_force_left_eV/Å": 0.005}, "electrons_in_r²SCAN": {"net_spin_μB": 0, "least_gap_within_one_spin_at_the_k_point_eV": 3.72, "energies_of_other_net_spins_above_it_unrelaxed_eV": {"2 μB": 3.09}}, "top_of_the_host's_phonon_bands_in_r²SCAN": "784 cm⁻¹, from the force constants of a perfect cell of 144 sites. Those lack the long-range field of the longest longitudinal optical waves, which may lie higher, or in a gap. Without that field a gap among the optical bands can also close, and a mode in it then isn't listed.", "local_modes": [{"r²SCAN_wavenumber_cm⁻¹": 3529, "degeneracy": 1, "lies": "350% above the host's phonon bands", "motion": "It mainly stretches O#3–H#2.", "shares_of_its_kinetic_energy": {"H#2": 0.94, "O#3": 0.06}, "moves_for_a_longest_of_1": {"H#2": "0.53 0.49 -0.69", "O#3": "-0.03 -0.03 0.04"}, "changes_of_bonds_with_those_moves": {"H#2–O#3": 1.06}, "isotopes_in_r²SCAN": [{"change": "D in place of H at H#2", "wavenumber_cm⁻¹": 2569, "shift_cm⁻¹": -960.6, "ratio_of_H's_to_D's": 1.374}, {"change": "¹⁸O in place of ¹⁶O at O#3", "wavenumber_cm⁻¹": 3518, "shift_cm⁻¹": -11.4}], "anharmonic_in_r²SCAN": {"fundamental_cm⁻¹": 3336, "change_from_the_harmonic_%": -5.5, "first_overtone_cm⁻¹": 6464, "fundamental_with_D_cm⁻¹": 2468, "ratio_of_H's_to_D's": 1.352, "change_in_O#3–H#2_in_Å_and_energy_in_eV": ["-0.255 2.898", "-0.128 0.493", "0.000 0.000", "0.128 0.263", "0.255 0.792", "0.383 1.351", "0.511 1.835"], "notes": ["Of the terms that are left out, the neighbours' giving way to its mean pull would by itself lower it by roughly 1%."]}, "by_method_cm⁻¹": {"r²SCAN": 3529, "HSE06": 3622, "PBEsol": 3311, "RPBE": 3418}, "methods'_range_as_%_of_their_mean": 9.0}, {"r²SCAN_wavenumber_cm⁻¹": 1024, "degeneracy": 1, "lies": "31% above the host's phonon bands", "motion": "H#2 moves across its bond to O#3: a bend, or wag.", "shares_of_its_kinetic_energy": {"H#2": 0.92, "O#3": 0.07}, "moves_for_a_longest_of_1": {"H#2": "0.67 -0.74 -0.02", "O#3": "-0.04 0.05 0.00"}, "isotopes_in_r²SCAN": [{"change": "D in place of H at H#2", "no_value": "It then mixes with other modes, or no longer counts as local."}, {"change": "¹⁸O in place of ¹⁶O at O#3", "wavenumber_cm⁻¹": 1020, "shift_cm⁻¹": -3.7}], "by_method_cm⁻¹": {"r²SCAN": 1024, "HSE06": 1031, "PBEsol": 1001, "RPBE": 1022}, "methods'_range_as_%_of_their_mean": 3.0}, {"r²SCAN_wavenumber_cm⁻¹": 854, "degeneracy": 1, "lies": "9% above the host's phonon bands", "motion": "It mainly stretches O#4–O#1.", "shares_of_its_kinetic_energy": {"O#1": 0.53, "O#4": 0.47}, "moves_for_a_longest_of_1": {"O#1": "-1.00 0.08 -0.03", "H#2": "-0.06 0.04 -0.01", "O#4": "0.92 -0.18 -0.03"}, "changes_of_bonds_with_those_moves": {"O#1–O#4": 1.94, "O#1–Zr#5": -0.47, "O#1–Hf#6": -0.4, "O#1–Hf#7": 0.63}, "isotopes_in_r²SCAN": [{"change": "¹⁸O in place of ¹⁶O at O#1", "wavenumber_cm⁻¹": 829, "shift_cm⁻¹": -25.4}, {"change": "¹⁸O in place of ¹⁶O at O#4", "wavenumber_cm⁻¹": 832, "shift_cm⁻¹": -22.4}], "by_method_cm⁻¹": {"r²SCAN": 854, "HSE06": 939, "PBEsol": 861, "RPBE": 821}, "methods'_range_as_%_of_their_mean": 13.5}], "light_atoms_in_r²SCAN": [{"atom": "H#2", "neighbours_Å": {"O#3": 0.977}, "nearest_N_O_or_F_that_it_faces": "O#8, at 2.08 Å from it and 2.87 Å from O#3, with an angle of 137° at the H", "principal_axes": [{"axis": "-0.53 -0.49 0.70", "force_constant_eV/Å²": 43.5, "own_wavenumber_cm⁻¹": 3427, "quartiles_cm⁻¹": [3530, 3530, 3530]}, {"axis": "-0.67 0.74 0.02", "force_constant_eV/Å²": 3.67, "own_wavenumber_cm⁻¹": 995, "quartiles_cm⁻¹": [1020, 1020, 1020]}, {"axis": "0.53 0.45 0.72", "force_constant_eV/Å²": 1.11, "own_wavenumber_cm⁻¹": 546, "quartiles_cm⁻¹": [510, 580, 610]}], "harmonic_zero_point_energy_saved_by_D_meV": 88}, {"atom": "O#1", "neighbours_Å": {"O#4": 1.484, "Zr#5": 2.137, "Hf#6": 2.221, "Hf#7": 2.8}, "principal_axes": [{"axis": "-1.00 -0.02 0.05", "force_constant_eV/Å²": 24.3, "own_wavenumber_cm⁻¹": 643, "quartiles_cm⁻¹": [210, 850, 850]}, {"axis": "-0.04 0.81 -0.59", "force_constant_eV/Å²": 14.9, "own_wavenumber_cm⁻¹": 503, "quartiles_cm⁻¹": [460, 530, 540]}, {"axis": "-0.02 -0.59 -0.81", "force_constant_eV/Å²": 4.7, "own_wavenumber_cm⁻¹": 283, "quartiles_cm⁻¹": [210, 270, 330]}]}], "bonds_by_method_Å": {"H#2–O#3": {"r²SCAN": 0.977, "HSE06": 0.972, "PBEsol": 0.995, "RPBE": 0.984}, "H#2···O#8": {"r²SCAN": 2.079, "HSE06": 2.11, "PBEsol": 1.978, "RPBE": 1.978}, "O#1–O#4": {"r²SCAN": 1.484, "HSE06": 1.454, "PBEsol": 1.47, "RPBE": 1.494}}, "host_crystal": {"primitive_cell_Å": ["0.0000 5.0511 0.0000", "-0.0077 0.0000 5.0781", "5.2654 0.0000 -0.0080"], "supercell_matrices": {"96 sites": [[0, 0, 2], [1, 2, 0], [-2, 0, 1]]}}, "run_times": ["r²SCAN relaxation, force constants and local modes, in VASP, in the small cell (96 atoms): 4,924 s on 16 vCPUs (AMD EPYC).", "HSE06 relaxation and displacements, in VASP, in the small cell (96 atoms): 7,227 s on 32 vCPUs (AMD EPYC).", "PBEsol relaxation and displacements, in VASP, in the small cell (96 atoms): 1,890 s on 16 vCPUs (AMD EPYC).", "RPBE relaxation and displacements, in VASP, in the small cell (96 atoms): 1,701 s on 16 vCPUs (AMD EPYC).", "r²SCAN single point at another spin, in VASP, in the small cell (96 atoms): 400 s on 16 vCPUs (AMD EPYC)."]}